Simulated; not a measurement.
{"series": "Core-level shifts of the host's atoms around a guest on a site of In next to Zn on a site of Ga in crystalline InGaZnO₄, with Ga and Zn ordered in rows", "what_changes": "the guest and the charge, and with them at times the shape or the kind of site", "about": "These values are gathered from the members' own records, and the series may have further members that aren't given here. A pair of members is compared in the methods that have both. The methods disagree on it if two put it in opposite orders, each by more than any stated margin, and it's otherwise too close to tell if one is within that margin. Signs are counted likewise. A percentage is null where the mean size is within the margin. Agreement between methods doesn't show that they're right.", "quantities": [{"quantity": "the Zn 2p shift of the defect's own Zn, or else of the one whose bonds it changes most, or if our count of bonds finds none, of the one within 5.5 Å that has the largest initial-state shift, against its own site in the perfect crystal (or, if it's on none, the mean of the sites), in eV", "methods_and_checks": ["Each is a ΔSCF shift in VASP, with a whole core hole, on r²SCAN's structure in a cell of 168 sites, and is positive for a higher binding energy. A small v is a vacancy. This method missed its lab check: r²SCAN's shifts of hosts' atoms were a mean 56% off those measured for the same bonds at surfaces, at interfaces and in films, mostly too large at charged defects and too small at neutral ones, and its shifts of guests were 89% off. That of Si–H in silicon had the wrong sign, and no metal's line was checked."], "members": [{"member": "Hf_In–Zn_Ga(0)", "note": "The Zn is part of the defect itself, on no site of Zn's own or sharing one, and has 5 O at 1.99 to 2.15 Å. The site of In that holds Hf is of kind 1 of 2, which has 6 O at 2.17 to 2.23 Å in the perfect crystal.", "r²SCAN": -0.27, "HSE06": -0.29, "PBEsol": -0.26}, {"member": "Sn_In–Zn_Ga(0)", "note": "The Zn is part of the defect itself, on no site of Zn's own or sharing one, and has 5 O at 1.97 to 2.29 Å. The site of In that holds Sn is of kind 1 of 2, which has 6 O at 2.17 to 2.23 Å in the perfect crystal.", "r²SCAN": -0.25, "HSE06": -0.27, "PBEsol": -0.24}, {"member": "W_In–Zn_Ga(+2)", "note": "The Zn is part of the defect itself, on no site of Zn's own or sharing one, and has 5 O at 1.96 to 2.18 Å. The site of In that holds W is of kind 2 of 2, which has 6 O at 2.15 to 2.21 Å in the perfect crystal.", "r²SCAN": 0.34, "HSE06": 0.32, "PBEsol": 0.34}], "agreement": {"margin": 0.1, "all methods": {"on_each_member's_sign": {"agree": 3, "disagree": 0}, "on_each_pair's_order": {"agree": 2, "disagree": 0, "too_close_to_tell": 1}}, "HSE06 against r²SCAN": {"on_each_member's_sign": {"agree": 3, "disagree": 0}, "on_each_pair's_order": {"agree": 2, "disagree": 0, "too_close_to_tell": 1}, "mean_difference": -0.02, "mean_absolute_difference_as_percent_of_the_mean_size": 7.0, "mean_absolute_difference_in_changes_between_members_as_percent_of_their_mean_size": 0.0}, "PBEsol against r²SCAN": {"on_each_member's_sign": {"agree": 3, "disagree": 0}, "on_each_pair's_order": {"agree": 2, "disagree": 0, "too_close_to_tell": 1}, "mean_difference": 0.00667, "mean_absolute_difference_as_percent_of_the_mean_size": 2.3, "mean_absolute_difference_in_changes_between_members_as_percent_of_their_mean_size": 1.6}}}, {"quantity": "the O 1s shift of any O that is bonded to H, or else of the defect's own O, or else of the one whose bonds it changes most, or if our count of bonds finds none, of the one within 5.5 Å that has the largest initial-state shift, against its own site in the perfect crystal (or, if it's on none, the mean of the sites), in eV", "methods_and_checks": ["Each is a ΔSCF shift in VASP, with a whole core hole, on r²SCAN's structure in a cell of 168 sites, and is positive for a higher binding energy. A small v is a vacancy. This method missed its lab check: r²SCAN's shifts of hosts' atoms were a mean 56% off those measured for the same bonds at surfaces, at interfaces and in films, mostly too large at charged defects and too small at neutral ones, and its shifts of guests were 89% off. That of Si–H in silicon had the wrong sign, and no metal's line was checked."], "members": [{"member": "Hf_In–Zn_Ga(0)", "note": "The O is on or near a site of its own, 2.0 Å from the nearest part of the defect, and has 3 Zn at 1.96 to 2.00 Å and 1 Hf at 2.22 Å. The site of In that holds Hf is of kind 1 of 2, which has 6 O at 2.17 to 2.23 Å in the perfect crystal. Another O's initial-state shift in r²SCAN is the other way, +0.40 eV against this one's -0.39.", "r²SCAN": -0.46, "HSE06": -0.47, "PBEsol": -0.42}, {"member": "Sn_In–Zn_Ga(0)", "note": "The O is on or near a site of its own, 2.1 Å from the nearest part of the defect, and has 1 Zn at 2.07 Å, 1 Sn at 2.09 Å and 2 In at 2.21 Å. The site of In that holds Sn is of kind 1 of 2, which has 6 O at 2.17 to 2.23 Å in the perfect crystal. Another O's initial-state shift in r²SCAN is the other way, -0.58 eV against this one's +0.12.", "r²SCAN": 0.08, "HSE06": 0.09, "PBEsol": 0.08}, {"member": "W_In–Zn_Ga(+2)", "note": "The O is on or near a site of its own, 1.8 Å from the nearest part of the defect, and has 1 W at 1.84 Å, 1 Zn at 2.16 Å and 1 In at 2.30 Å. The site of In that holds W is of kind 2 of 2, which has 6 O at 2.15 to 2.21 Å in the perfect crystal.", "r²SCAN": 1.23, "HSE06": 1.31, "PBEsol": 1.11}], "agreement": {"margin": 0.1, "all methods": {"on_each_member's_sign": {"agree": 2, "disagree": 0, "too_close_to_tell": 1}, "on_each_pair's_order": {"agree": 3, "disagree": 0}}, "HSE06 against r²SCAN": {"on_each_member's_sign": {"agree": 2, "disagree": 0, "too_close_to_tell": 1}, "on_each_pair's_order": {"agree": 3, "disagree": 0}, "mean_difference": 0.0267, "mean_absolute_difference_as_percent_of_the_mean_size": 5.6, "mean_absolute_difference_in_changes_between_members_as_percent_of_their_mean_size": 5.3}, "PBEsol against r²SCAN": {"on_each_member's_sign": {"agree": 2, "disagree": 0, "too_close_to_tell": 1}, "on_each_pair's_order": {"agree": 3, "disagree": 0}, "mean_difference": -0.0267, "mean_absolute_difference_as_percent_of_the_mean_size": 9.0, "mean_absolute_difference_in_changes_between_members_as_percent_of_their_mean_size": 9.5}}}]}